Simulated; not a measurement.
{"formula": "Zn2AuGaTe4", "space_group": "I-42m", "property": "effective masses", "method": {"name": "r²SCAN+rVV10 without spin–orbit coupling or phonons, as the bare bands' conductivity masses, averaged over each edge's carriers at 300 K", "program": "The DFT code and BoltzTraP2 26.3.1", "known_error": "In our tests against HSE06 with spin–orbit coupling, r²SCAN's mean masses were 8% off for the electrons of 12 semiconductors and 13% off for the holes of nine, which were mostly too light."}, "notes": ["A carrier's mass is the harmonic mean over directions.", "The distance to the next band is the least at one k-point, among the states within 0.1 eV of the edge.", "Spin–orbit coupling on its heavy atoms can change the masses markedly.", "The remaining notes are on the crystal's structure and ground state.", "Without spin–orbit coupling, a narrow gap in r²SCAN+rVV10 of a compound of Sb, Te, Hg or Tl can be too wide as well as too narrow.", "With spin–orbit coupling a gap in r²SCAN+rVV10 is usually too narrow, so it needn't be nearer the real one than the gap without."], "structure": {"cell": {"a": 6.161, "c": 12.129}, "sites": [["Au", "2a", 0, 0, 0], ["Zn", "4d", 0, 0.5, 0.25], ["Ga", "2b", 0, 0, 0.5], ["Te", "8i", 0.2562, 0.2562, 0.1274]], "relaxed_in": "r²SCAN+rVV10", "starting_structure": "a guess, made by putting other elements into a known structure and scaling its cell"}, "values": {"electron_mass_mₑ": 0.079, "electron_masses_by_direction_mₑ": {"in the ab plane": 0.077, "along c": 0.081}, "electron_density_of_states_mass_mₑ": 0.073, "effective_density_of_conduction_states_at_300_K_per_cm3": 4.9e+17, "conduction_bottom_at": "Γ", "distance_to_the_next_conduction_band_eV": 1.2, "hole_mass_mₑ": 0.48, "hole_masses_by_direction_mₑ": {"in the ab plane": 0.48, "along c": 0.47}, "hole_density_of_states_mass_mₑ": 1.4, "effective_density_of_valence_states_at_300_K_per_cm3": 4.2e+19, "valence_top_at": "Γ", "distance_to_the_next_valence_band_eV": 0.0}, "ground_state": {"method": "r²SCAN+rVV10", "program": "dft", "energy_above_hull_meV_per_atom": 32, "magnetic_order": "none"}, "run_times": {"this_property": ["r²SCAN+rVV10 single point with band energies (8 atoms, 5×5×5 k-mesh, bands at 30 k-points): 24 s on 4 vCPUs (AMD EPYC).", "r²SCAN+rVV10 single point with band energies, 5 runs (8 atoms, 5×5×5 k-mesh): from 15 s (bands at 127 k-points) to 19 s (bands at 320 k-points) on 16 vCPUs (AMD EPYC), summing to 82 s.", "BoltzTraP2, band interpolation and Boltzmann transport (8 atoms, 4 bands, 628 irreducible k-points): 16 s on 4 vCPUs (AMD EPYC).", "Together these used 25 vCPU-minutes."]}}